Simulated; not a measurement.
{"reaction": "Hf(CH3O)3Cp + Si(OH)2(OSiH3)2 → Hf(OSi(OH)(OSiH3)2)(CH3O)3 + CpH", "site": "Si(OH)2(OSiH3)2 stands for a geminal silanol. The surface is silica.", "what": "Exchange. It breaks Hf–C and H–O, and makes Hf–O and H–C.", "abbreviations": {"CpH": "cyclopentadiene, C5H6", "Cp": "cyclopentadienyl, C5H5"}, "about": "In area-selective deposition, unwanted growth often starts at a few sites or flaws of the surface that should stay bare. This is one first reaction at such a site, of a precursor, a fragment of one, an inhibitor, a co-reactant or a by-product. The second reactant is a small molecule that stands for one site of a surface, and its other groups only cap the bonds that would go on into the solid. It's free in the gas, so it lacks the solid's stiffness, crowding and neighbouring sites, and a cap that bends round and binds can set a value or a trend. Each molecule is taken as a monomer, though some dimerise, as many of Al's do. The entropies and rates are those of two free molecules, so they don't give a chance of sticking to a surface. The reaction was listed by rule, so the same pair may react faster in another way, and its molecules may never have been made. A complex may be held by a cap, and needn't be the lowest. Formulas show which atoms were joined at the start, and no multiple bonds.", "method": {"program": "PySCF 2.15.1, in Gaussian basis sets with density fitting. Elements beyond Kr have scalar-relativistic core potentials, and lighter ones no relativity.", "search": "The learned potential OrbMol-v2 searched each molecule's shapes, conformers and spins. It sought the path from random guesses with the bonds half made, and by drawing the free molecules together, and followed each saddle down on both sides. Isomers of one complex are taken to interconvert freely.", "structures": "The lowest few forms of each molecule and the lowest path's saddles were relaxed in ωB97X-D3(BJ), in def2-TZVP with def2-SVP on C and H. So were that path's intermediates, and the reactants' complex and the deepest one where the potential binds them by over 34 kJ/mol, in one whole spin. That functional also gave the harmonic vibrations (by finite differences), the dipoles, the Mayer bond orders and the Hirshfeld charges, whose free atoms are spherical, spin-restricted Hartree–Fock ones.", "energies": "Single points on those structures in def2-TZVPD, with no counterpoise correction. ωB97M-V is the main method, and each molecule has the spin that is lowest in it. Open shells are unrestricted, and so is a singlet saddle, pair's complex or molecule with a partly filled d shell, where ωB97X-D3(BJ) finds that lower. Those states were tested for stability only in that functional, from which the others start. The d⁰ molecules of Cr, Ru and Os were tested too, unless a doubt says otherwise, but are taken as open shells only where all four functionals prefer that by 8 kJ/mol or more, since exact exchange favours it. Other singlet molecules are restricted and untested. r²SCAN has no exact exchange, and usually puts barriers too low. Spin–orbit coupling is left out, but for the levels of free O, OH and halogen atoms, which are from separate first-order PBE0 runs in our DFT code.", "thermal_terms": "Ideal gases at 1 bar, of rigid rotors with unscaled harmonic vibrations, each in one conformer. The entropy of modes under about 100 cm⁻¹ is damped by Grimme's formula. All the methods share these terms.", "rates": "Transition-state theory from the free reactants over each saddle, with Eckart's tunnelling. That is in series with their meeting, as hard spheres 5 Å across, and with the products' parting, by detailed balance with such a meeting (or for a single product, with its falling apart at kT/h). They're forward rates, in the limit of high pressure, with any complex in a steady state. An error of 10 kJ/mol changes one eightfold at 300 °C. The shared entropies' error can be tenfold too, and isn't in the spread."}, "known_errors": ["Against measurements on small molecules, ωB97M-V missed three of our five marks. Its reaction enthalpies are off by 7 kJ/mol on average (8%) in 27 cases with no transition metal, which passed, and by 20 (24%) in 14 with one, which missed. Its 16 rates of abstraction are off threefold on average, which passed. Its 12 other rates are off twentyfold, and their changes between like cases by 106%, which missed. The worst are its only two of transition metals: Ti(NMe2)4 with NH3 is ten million times too slow, for no known reason, and Fe(CO)4 with H2, which changes spin, 20,000 times too fast. Its 20 activation energies are off by 7 kJ/mol (42%), which missed. In that order CCSD(T), which lacks that Ti case, is off by 6%, 16%, elevenfold, eightfold and 21%. Four more cases have no calculated rate. Nearly all the rates are of silanes and germanes, and none is of Mo, W, Ru, Rh or Ir, nor of an exchange between centres, a silylation, an addition to an oxo or a transfer of O.", "In 47 random cases with a rate, most of them small, a separate search from other random starts gave one over ten times higher in 1 (2%), by 300,000 times, and over ten times lower in 2.", "DFT refines only the potential's lowest saddle for a stage, unless that fails. ", "No site's model was checked against a measurement on a surface. So a small difference between two sites may be chance."], "molecules": {"Hf(CH3O)3Cp": {"spin": "singlet", "reacting_bonds": ["Hf–C 2.51 Å, order 0.32; summed over that group's 5 donor atoms, 1.56"], "charges_e": ["Hf +0.73"], "dipole_D": 1.52, "symmetry_number": 1}, "Si(OH)2(OSiH3)2": {"spin": "singlet", "reacting_bonds": ["H–O 0.96 Å, order 0.93"], "dipole_D": 1.16, "symmetry_number": 1}, "Hf(OSi(OH)(OSiH3)2)(CH3O)3": {"spin": "singlet", "reacting_bonds": ["Hf–O 1.98 Å, order 0.87"], "charges_e": ["Hf +0.88"], "dipole_D": 2.14, "symmetry_number": 1}, "CpH": {"spin": "singlet", "reacting_bonds": ["H–C 1.11 Å, order 0.92"], "dipole_D": 0.49, "symmetry_number": 2}}, "reaction_enthalpy_at_298_K_kJ_mol": {"ωB97M-V": -21.3, "PW6B95-D3(BJ)": -21.4, "PBE0-D3(BJ)": -18.5, "r²SCAN-D4": -21.0, "range": "2.9 kJ/mol, 14% of their mean size", "signs": "agree"}, "of_which_zero_point_kJ_mol": -0.8, "reaction_entropy_at_298_K_J_mol_K": -11.8, "ωB97M-V_reaction_free_energy_at_1_bar_kJ_mol": {"100 °C": -16.7, "200 °C": -15.2, "300 °C": -13.5, "400 °C": -11.7}, "paths": [{"whole_spin": "singlet", "tries": 224, "path": "The lowest found. A lower one may exist.", "stages": [{"saddle_between": "the reactants' complex and the products' complex, by descents on the potential, whose saddle is like this one", "imaginary_mode_cm-1": "1239i", "enthalpy_over_the_free_reactants_at_298_K_kJ_mol": {"ωB97M-V": 16.8, "PW6B95-D3(BJ)": 18.6, "PBE0-D3(BJ)": 10.8, "r²SCAN-D4": 0.5, "range": "18.1 kJ/mol, 155% of their mean size", "signs": "too near zero to tell"}, "of_which_zero_point_kJ_mol": -5.8, "entropy_at_298_K_J_mol_K": -236.7, "parting": ["Hf–C 2.59 Å, order 0.33; summed over that group's 5 donor atoms, 0.62", "H–O 1.26 Å, order 0.35"], "forming": ["Hf–O 2.11 Å, order 0.59", "H–C 1.38 Å, order 0.50"], "charge_on_the_first_reactants_atoms_e": 0.09, "structure_Å": "Hf 0.00 0.00 0.00; C -0.56 0.52 3.01; H -1.30 0.22 3.77; H 0.40 0.03 3.24; H -0.41 1.61 3.08; O -1.02 0.16 1.72; C 2.89 -1.03 1.14; H 3.55 -1.24 0.27; H 3.47 -0.45 1.87; H 2.63 -2.00 1.60; O 1.75 -0.34 0.74; C 0.20 3.16 -0.90; H -0.55 3.74 -0.34; H 1.20 3.50 -0.60; H 0.07 3.37 -1.98; O 0.04 1.79 -0.66; C -0.22 -2.95 -2.13; H -0.56 -3.95 -1.88; C 0.92 -2.33 -1.64; H 1.66 -2.77 -0.98; C 0.97 -0.99 -2.20; H 1.80 -0.28 -2.09; C -0.14 -0.82 -3.03; H -0.38 0.09 -3.59; C -0.95 -1.99 -2.94; H -1.77 -2.24 -3.61; O -3.71 -0.24 1.04; H -3.01 0.24 1.51; Si -3.04 -1.44 0.17; O -1.78 -0.88 -0.72; H -1.54 -1.43 -1.82; O -2.47 -2.66 1.10; Si -1.05 -2.95 1.86; H -0.81 -4.41 1.86; H 0.08 -2.32 1.12; H -1.05 -2.44 3.25; O -4.16 -2.06 -0.81; Si -4.55 -3.59 -1.29; H -5.21 -4.33 -0.19; H -3.33 -4.32 -1.71; H -5.48 -3.47 -2.45"}], "lowest_complexes_found": [{"what": "the reactants' complex", "enthalpy_over_the_free_reactants_at_298_K_kJ_mol": {"ωB97M-V": -68.3, "PW6B95-D3(BJ)": -62.2, "PBE0-D3(BJ)": -59.2, "r²SCAN-D4": -63.3, "range": "9.1 kJ/mol, 14% of their mean size", "signs": "agree"}, "entropy_at_298_K_J_mol_K": -235.4, "parting": ["Hf–C 2.51 Å, order 0.35; summed over that group's 5 donor atoms, 1.68", "H–O 0.98 Å, order 0.85"], "forming": ["Hf–O 2.38 Å, order 0.35", "H–C 3.38 Å, order 0.00"], "charge_on_the_first_reactants_atoms_e": 0.0}]}], "rates": {"°C": [100, 200, 300, 400], "log10_rate_constant_cm3_per_molecule_and_s": {"ωB97M-V": [-20.7, -20.2, -19.8, -19.5], "PW6B95-D3(BJ)": [-21.0, -20.4, -20.0, -19.7], "PBE0-D3(BJ)": [-19.9, -19.6, -19.3, -19.1], "r²SCAN-D4": [-18.7, -18.5, -18.4, -18.3], "range": [2.3, 1.9, 1.6, 1.4]}, "ωB97M-V_log10_chance_per_collision": [-11.1, -10.6, -10.3, -10.0], "ωB97M-V_limited_at_300_°C_by": "a saddle", "ωB97M-V_tunnelling_factor_at_the_highest_saddle": [2.7, 1.9, 1.5, 1.4]}, "run_times": ["search over shapes, conformers and spins, with the learned potential OrbMol-v2, 2 runs (26 to 30 atoms): 124 to 138 s each on 16 vCPUs (AMD EPYC).", "ωB97X-D3(BJ) relaxations and vibrations, and single points in four functionals, in PySCF (26 atoms): 2,390 s on 16 vCPUs (AMD EPYC).", "search over shapes, conformers and spins, with the learned potential OrbMol-v2, 2 runs (11 to 15 atoms): 20 to 82 s each on 4 vCPUs (AMD EPYC).", "ωB97X-D3(BJ) relaxations and vibrations, and single points in four functionals, in PySCF (15 atoms): 1,181 s on 8 vCPUs (AMD EPYC).", "ωB97X-D3(BJ) relaxations and vibrations, and single points in four functionals, in PySCF (30 atoms): 3,476 s on 32 vCPUs (AMD EPYC).", "ωB97X-D3(BJ) relaxations and vibrations, and single points in four functionals, in PySCF (11 atoms): 154 s on 4 vCPUs (AMD EPYC).", "search for a reaction's path, with the learned potential OrbMol-v2, 2 runs (41 atoms): 1,396 to 2,685 s each on 16 vCPUs (AMD EPYC, Intel Xeon).", "ωB97X-D3(BJ) saddle search and vibrations, and single points in four functionals, in PySCF (41 atoms): 16,894 s on 32 vCPUs (AMD EPYC).", "ωB97X-D3(BJ) relaxation of a complex, its vibrations, and single points in four functionals, in PySCF (41 atoms): 14,323 s on 32 vCPUs (Intel Xeon)."]}